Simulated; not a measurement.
{"formula": "Lu2HfIr3", "space_group": "P4/mmm", "property": "orbital make-up of the electronic states", "method": {"name": "r²SCAN, with Löwdin's projections of the states", "program": "our DFT code", "known_error": "In our tests on 61 crystals, our DFT code and VASP agreed within 0.05 eV on a centre and 1 point on a share nine times in ten, but another choice of orbitals often changes a share by 10 to 60% of itself, and typically moves a centre by 0.1 eV, or by 0.3 for an early metal's d and 0.7 for a metal's p."}, "notes": ["Our DFT code projects the states on free atoms' orbitals, made orthogonal by Löwdin's method, and our own script averages over energy, so counts and shares are approximate.", "A shell's centre is the mean energy of the middle 80% of its filled states, over all its element's atoms, and its marks are the means around their 10% and 90% points. Its count includes its share of the bonds, so a formally empty shell has one too.", "Energies are from the Fermi level, and states are counted down to −12 eV, or −17 for Lu 5d and Hf 5d. A shell may have gaps between its marks, so its centre is a mean and needn't be a level. Weight in a distant band can pull a mark far out, and the centre too.", "Densities of states are of both spins, and are converged to about 5%, except beside narrow peaks and in dips. Those at the Fermi level are averaged over about 0.1 eV, so beside a steep edge they take in its tail.", "The rest of the states lies in shells that aren't named, such as most elements' outer s, or in no orbital, as between the atoms. Most metals' empty p shells aren't projected on, so their neighbours' counts and shares take in part of that weight.", "The d shell of Lu is wide enough to take in part of the neighbours' states, so its weight in the filled states and at the Fermi level can be too high.", "r²SCAN puts Lu's filled 4f levels too high, so their centre is too shallow."], "values": {"filled_shells": {"Lu 5d": {"electrons_per_atom": 2.2, "centre_eV": -3.24, "lower_mark_eV": -5.3, "upper_mark_eV": -1.1}, "Lu 4f": {"electrons_per_atom": 14.0, "centre_eV": -4.61, "lower_mark_eV": -4.7, "upper_mark_eV": -4.5}, "Hf 5d": {"electrons_per_atom": 2.9, "centre_eV": -3.89, "lower_mark_eV": -5.7, "upper_mark_eV": -1.4}, "Ir 5d": {"electrons_per_atom": 8.0, "centre_eV": -3.19, "lower_mark_eV": -4.9, "upper_mark_eV": -1.7}}, "states_at_the_fermi_level_per_eV_per_atom": 0.37, "mean_states_per_eV_per_atom_in_ranges_from_the_fermi_level": {"−1.5 to 0 eV": 0.34, "−0.3 to 0 eV": 0.3, "0 to 0.3 eV": 0.53, "0 to 1.5 eV": 0.67}, "shares_at_the_fermi_level_percent": {"Ir 5d": 50, "Lu 5d": 16, "Hf 5d": 15, "the rest": 19}, "states_at_the_fermi_level_per_eV_per_atom_of_its_element": {"Lu 5d": 0.17, "Lu 4f": 0.002, "Hf 5d": 0.33, "Ir 5d": 0.37}}, "structure": {"cell": {"a": 3.226, "c": 10.524}, "sites": [["Lu", "2g", 0, 0, 0.333], ["Hf", "1a", 0, 0, 0], ["Ir", "1d", 0.5, 0.5, 0.5], ["Ir", "2h", 0.5, 0.5, 0.1516]], "relaxed_in": "r²SCAN", "starting_structure": "a guess, made by putting other elements into another crystal's structure, and relaxing or resizing it with learned potentials"}, "ground_state": {"method": "r²SCAN", "program": "our DFT code", "energy_above_hull_meV_per_atom": 2, "magnetic_order": "none"}, "notes_on_the_results": {"notes": ["Within 1.5 eV of the Fermi level the density of states, per eV and atom and averaged over about 0.1 eV, is highest (0.83) at the upper end of that range. Within 1.5 eV of the Fermi level it is lowest (0.21) at −0.90 eV.", "These states are calculated without spin–orbit coupling, which would split Hf 5d, Ir 5d and Lu 4f."]}, "run_times": {"this_property": ["Our DFT code, r²SCAN single point with density of states (6 atoms, 484 k-points, 2,800-point k-mesh for the density of states): 66 s on 4 vCPUs (Intel Xeon)."]}}